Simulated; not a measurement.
{"formula": "La2Ni7P4", "space_group": "Pmn2_1", "property": "orbital make-up of the electronic states", "method": {"name": "r²SCAN, with Löwdin's projections of the states", "program": "our DFT code", "known_error": "In our tests on 61 crystals, our DFT code and VASP agreed within 0.05 eV on a centre and 1 point on a share nine times in ten, but another choice of orbitals often changes a share by 10 to 60% of itself, and typically moves a centre by 0.1 eV, or by 0.3 for an early metal's d and 0.7 for a metal's p."}, "notes": ["Our DFT code projects the states on free atoms' orbitals, made orthogonal by Löwdin's method, and our own script averages over energy, so counts and shares are approximate.", "A shell's centre is the mean energy of the middle 80% of its filled states, over all its element's atoms, and its marks are the means around their 10% and 90% points. Its count includes its share of the bonds, so a formally empty shell has one too.", "Energies are from the Fermi level, and states are counted down to −12 eV, or −17 for La 5d and P 3p. A shell may have gaps between its marks, so its centre is a mean and needn't be a level. Weight in a distant band can pull a mark far out, and the centre too.", "Densities of states are of both spins, and are converged to about 5%, except beside narrow peaks and in dips. Those at the Fermi level are averaged over about 0.1 eV, so beside a steep edge they take in its tail.", "The rest of the states lies in shells that aren't named, such as most elements' outer s, or in no orbital, as between the atoms. Most metals' empty p shells aren't projected on, so their neighbours' counts and shares take in part of that weight.", "The d shell of La is wide enough to take in part of the neighbours' states, so its weight in the filled states and at the Fermi level can be too high.", "The f shell of La is empty in the free atom, so its count is mixed in from other states, and its weight in the filled states and at the Fermi level depends much on the projection."], "values": {"filled_shells": {"La 5d": {"electrons_per_atom": 2.4, "centre_eV": -3.07, "lower_mark_eV": null, "upper_mark_eV": -0.5}, "La 4f": {"electrons_per_atom": 0.2, "centre_eV": -2.12, "lower_mark_eV": -5.4, "upper_mark_eV": -0.3}, "Ni 3d": {"electrons_per_atom": 8.9, "centre_eV": -2.24, "lower_mark_eV": -4.3, "upper_mark_eV": -0.9}, "P 3p": {"electrons_per_atom": 3.8, "centre_eV": -4.86, "lower_mark_eV": -6.9, "upper_mark_eV": -1.5}}, "states_at_the_fermi_level_per_eV_per_atom": 0.53, "mean_states_per_eV_per_atom_in_ranges_from_the_fermi_level": {"−1.5 to 0 eV": 0.96, "−0.3 to 0 eV": 0.73, "0 to 0.3 eV": 0.48, "0 to 1.5 eV": 0.41}, "shares_at_the_fermi_level_percent": {"Ni 3d": 57, "P 3p": 17, "La 5d": 15, "La 4f": 2, "the rest": 8}, "states_at_the_fermi_level_per_eV_per_atom_of_its_element": {"La 5d": 0.53, "La 4f": 0.069, "Ni 3d": 0.56, "P 3p": 0.3}}, "structure": {"cell": {"a": 3.73, "b": 9.28, "c": 10.845}, "sites": [["La", "2a", 0, 0.0794, 0], ["La", "2a", 0, 0.4246, 0.1973], ["Ni", "2a", 0, 0.0721, 0.6927], ["Ni", "2a", 0, 0.0839, 0.3109], ["Ni", "2a", 0, 0.3183, 0.77], ["Ni", "2a", 0, 0.4103, 0.5102], ["Ni", "2a", 0, 0.6502, 0.4221], ["Ni", "2a", 0, 0.7318, 0.8916], ["Ni", "2a", 0, 0.7488, 0.1125], ["P", "2a", 0, 0.1773, 0.5042], ["P", "2a", 0, 0.4869, 0.9161], ["P", "2a", 0, 0.8352, 0.7101], ["P", "2a", 0, 0.8363, 0.2952]], "relaxed_in": "r²SCAN", "starting_structure": "a guess, made by putting other elements into another crystal's structure, and relaxing or resizing it with learned potentials"}, "ground_state": {"method": "r²SCAN", "program": "our DFT code", "energy_above_hull_meV_per_atom": 8, "magnetic_order": "none"}, "notes_on_the_results": {"notes": ["Part of La 5d lies far down, among the s bands, which pull its lower mark down to −9.0 eV, so that isn't given as a value.", "Within 1.5 eV of the Fermi level the density of states, per eV and atom and averaged over about 0.1 eV, is highest (1.97) at the lower end of that range. Within 1.5 eV of the Fermi level it is lowest (0.21) at +1.40 eV."]}, "run_times": {"this_property": ["Our DFT code, r²SCAN single point with density of states (26 atoms, 160 k-points, 756-point k-mesh for the density of states): 2.6 min on 16 vCPUs (AMD EPYC)."]}}